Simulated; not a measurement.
{"formula": "Ag2V2O7", "space_group": "C2/c", "property": "effective masses", "method": {"name": "r²SCAN without spin–orbit coupling or phonons, as the bare bands' conductivity masses, averaged over each edge's carriers at 300 K", "program": "The DFT code and BoltzTraP2 26.3.1", "known_error": "We have no test on magnets or on bands as narrow as its holes', whose masses depend strongly on the functional, and whose real carriers often hop as small polarons."}, "notes": ["A carrier's mass is the harmonic mean over directions.", "The distance to the next band is the least at one k-point, among the states within 0.1 eV of the edge.", "The moments are held in their order, which a real crystal may have lost at 300 K. Another order, even of nearly the same energy, can halve or double a heavy mass.", "Coordinates of k are in the reciprocal axes of the conventional cell.", "The remaining notes are on the crystal's structure and ground state.", "r²SCAN can choose the wrong magnetic order, or give one to a crystal that really has none."], "caution": "Some of these results are doubtful; see the notes after them.", "values": {"electron_mass_mₑ": 1.6, "electron_masses_by_direction_mₑ": {"along b": 0.71, "at 11° from the normal to the ab plane": 3.0, "at 11° from a": 12}, "electron_density_of_states_mass_mₑ": 3.6, "effective_density_of_conduction_states_at_300_K_per_cm3": 1.7e+20, "conduction_bottom_at": "near k = (0.26, 0, −0.37)", "distance_to_the_next_conduction_band_of_its_spin_eV": 0.03, "hole_mass_mₑ": 3.2, "hole_masses_by_direction_mₑ": {"along b": 1.4, "at 7° from [10−1]": 6.7, "at 21° from [101]": 14}, "hole_density_of_states_mass_mₑ": 5.8, "effective_density_of_valence_states_at_300_K_per_cm3": 3.5e+20, "valence_top_at": "zone-boundary point k = (0, 1, 0)", "distance_to_the_next_valence_band_of_its_spin_eV": 0.03}, "structure": {"cell": {"a": 8.242, "b": 8.695, "c": 10.373, "beta": 113.68}, "sites": [["Ag", "8f", 0.2042, 0.0612, 0.4887], ["V", "8f", 0.214, 0.2753, 0.7827], ["O", "4e", 0, 0.65, 0.25], ["O", "8f", 0.1344, 0.1038, 0.1061], ["O", "8f", 0.2345, 0.1014, 0.8523], ["O", "8f", 0.2409, 0.2558, 0.6241]], "relaxed_in": "r²SCAN", "starting_structure": "a guess, made by putting other elements into another crystal's structure, and relaxing or resizing it with learned potentials"}, "ground_state": {"method": "r²SCAN", "program": "dft", "energy_above_hull_meV_per_atom": 53, "magnetic_order": "antiferromagnetic"}, "notes_on_the_results": {"notes": ["HSE06 puts the valence top at zone-boundary point k = (1, 0, −0.5), so the holes' masses may differ from these.", "The gap of these bands, 0.54 eV, is well under HSE06's, 1.94, so their edges may be other states than the real ones, or have other shapes.", "The remaining notes are on the crystal's structure and ground state.", "Without a U, the gap in r²SCAN of a compound with moments on an open d shell can be several times too narrow."]}, "run_times": {"this_property": ["r²SCAN single point with band energies, 6 runs (22 atoms, 120 k-points, spin-polarised): from 30 s (bands at 46 k-points) to 3.0 min (bands at 320 k-points) on 16 vCPUs, summing to 9.3 min.", "BoltzTraP2, band interpolation and Boltzmann transport (22 atoms, 8 bands, 546 irreducible k-points): 4 s on 4 vCPUs (AMD EPYC).", "Together these used 2.5 vCPU-hours."]}}